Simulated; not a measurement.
{"film": "amorphous In–Ga oxide (In:Ga = 2:1)", "defect": "an oxygen vacancy", "series": "Oxygen vacancies in amorphous In–Ga oxide (In:Ga = 2:1), from site to site", "method": "Plane-wave PAW DFT in our DFT code, at the one k-point (¼, ¼, ¼) and at the film's own fixed lattice. r²SCAN found the structures, with the middle of a smooth cutoff at 330 eV in the searches and then at 540 eV. HSE06, DD-PBE0 and HISS are single points at those structures, at 510 eV. DD-PBE0 has 1/ε∞ = 0.259 of exact exchange, by the film's calculated ε∞, and HISS is a double range-separated hybrid. An even number of electrons was relaxed without spin, and then tested for a lower magnetic state in r²SCAN, but in the hybrids only at saddles with a narrow gap. \"HSE06, relaxed\" is no single point, but has each structure converged again in HSE06. At each charge DFT relaxed starting structures about the site, and for a full shell that stayed there a learned potential proposed more. The lowest form at the site was taken, which needn't be the lowest in the cell. Where hops were searched, it then settled, step by step, into any lower minimum that it reaches with its electrons kept, either over less than 0.2 eV or, if that minimum is no hop away, by a way no higher than its lowest hop. Values are for the settled form unless they say otherwise. A vacancy lies at that O site of the perfect film which is left over when all O are matched to those by the least movement, so it can move while trapped electrons stay on some of the same metals. An ionised one often settles at another site, and its main level then includes that move. Annealing, which wasn't done, would let an ionised one find lower sites and the glass close up further about it, and so raise its levels. A hop moves an O or H by over 1.5 Å to another site, or changes what an H is bonded to. It keeps any trapped electrons at every minimum and saddle on its way, and in r²SCAN has a barrier back of at least 0.15 eV. Its barrier is r²SCAN's highest saddle over the start, with no zero-point energy or correction for images. Where it has several, those within 0.1 eV of that one were tested too, and some lower ones, as where its prefactor is large. Its rate adds the waiting time over any of them that lengthens the wait by a quarter or more in some method. An untested one may still be the slowest. A rate is along that one way, and counts no time in any minimum but the start. A hop's end may fall further. A single hop may be undone, so these aren't the activation energies of diffusion. Climbing-image nudged elastic bands (NEBs) ran towards the likeliest neighbouring minima. A saddle was sought at each hump, and any that converged was relaxed down both sides, until saddles, or NEBs with no hump, joined the two ends, or a few rounds had run. The lowest hops found are given, with each sort of end in turn. Rates are from harmonic transition-state theory with quantum modes and no thermal expansion, times Skodje and Truhlar's tunnelling factor for a parabolic barrier. A prefactor is one saddle's rate divided by exp(−barrier/kT), so it includes the zero-point energy, which the barrier leaves out. Every method's rate has r²SCAN's prefactor, in which any other mode within 15 cm⁻¹ of zero counts as 15. The modes are the whole cell's, at the lower cutoff. Structures and charges are r²SCAN's. In, Ga and Zn count as bonded to O within 2.65, 2.35 and 2.5 Å, and to H within 2.45, 2.2 and 2.25. A bond to O is broken or made if it passes that by 0.15 Å on both sides. Coordinates are in Å from the O, the vacant site, the H or the middle of two H.", "film's_making": "The film is modelled by 8 cubic, periodic and stoichiometric cells of 180 atoms, with no surface and no hydrogen of their own. A learned potential cooled each from a melt, at 10 K/ps from 1,900 to 700 K, at no pressure. r²SCAN relaxed the cells to zero pressure, though a cube keeps a shear stress of about 1 GPa, and aged them: it put a vacancy (neutral, and +2) or a proton at each O, or a hydride beside each metal atom, relaxed, undid that and relaxed again, and kept any form that was over 0.04 eV lower with no O–O or metal–metal bond. A wider search can still find lower ones. A sputtered or ALD film isn't made so, and its structure may differ.", "known_errors": "At 34 sites r²SCAN's search was repeated with twice the effort and another seed. Of their 50 lowest barriers, 37 stayed within 0.05 eV. The rest moved by a median of 24%, and three several-fold, mostly as the defect began in another form. At the full cutoff and with opposite finite differences, 12 hops' r²SCAN prefactors moved by 0.08 of a decade (root mean square; 20%), but the harmonic approximation itself wasn't tested. Converged again in cells eight times as large, in r²SCAN at the lower cutoff, 61 barriers moved by 0.10 eV (root mean square; 12% of their mean), and most where the defect rearranges the film widely. Nine more had saddles whose filled level lay over r²SCAN's conduction edge or within 0.3 eV of it, and at least four of those ionised. Even with their electrons kept at the defect, the nine fell by 25% on average (17% in HSE06 at those structures), and two by over 75%. At the same structures, 31 r²SCAN barriers differed in VASP by 0.05 eV (root mean square; 6%). Against the RPA at the same structures, 36 barriers of defects with H were on average 12% lower in r²SCAN, and 7 to 8% in HSE06 and DD-PBE0, while HISS's scattered by 12%. For 24 of bare vacancies, the root mean square difference was 5% in HSE06 and DD-PBE0, 10% in r²SCAN and 14% in HISS. ", "lab_check": "We found no measured barrier or rate that is known to be this defect's, so these values are unchecked. Models of films' anneals and transistors' drift that were built on like calculations have missed their tests against measurements.", "cell": {"atoms": "In48 Ga24 O108", "side_Å": 13.2, "film's_density_g/cm³": 6.44}, "site": "cell 5, site 123 (In4), an O that was chosen at random, apart from its cell's others, but its defect then led to a lower form of the cell, in which it needn't be a typical one", "charges": [{"charge": "+2", "start": {"vacant_O_site_in_the_perfect_film": {"its_metals_(and_how_many_O_each_has)": "In at 2.11 Å (5 O), In at 2.13 Å (6 O), In at 2.26 Å (6 O), In at 2.26 Å (6 O)", "Bader_charge_e": -1.29, "electron's_potential_energy_over_the_mean_at_O_eV": -0.22}}, "search": "13 relaxations at neighbouring places, 26 NEBs and 29 saddles", "hops": [{"hop": "the vacancy moves", "saddles_on_the_way": 1, "film's_change": {"furthest_move": "O by 2.10 Å", "move_over_0.5_Å": "6 O and 1 In", "bonds_broken": "6 In–O and 2 Ga–O", "bonds_made": "5 In–O and 1 Ga–O"}, "saddle": {"its_unstable_mode_moves_most": "O", "moving_O's_metals": "In at 2.00 Å (5 O), In at 2.02 Å (5 O)", "atoms_within_3.5_Å_of_the_moving_O_xyz": "O 0.00 0.00 0.00; In -1.85 -0.61 0.44; In 1.79 0.86 -0.36; In 1.03 0.19 2.51; O -0.73 2.73 -0.23; O 2.63 -0.51 1.22; O 2.33 -0.41 -1.92; O -0.66 1.33 2.74; O -1.40 -2.49 1.24; O -0.57 -2.39 -1.93; O 2.05 2.03 1.39; In 0.63 -1.10 -2.95; O -3.14 0.82 -0.53; In -1.99 1.87 -1.85; Ga -1.23 2.65 1.56", "imaginary_wavenumber_cm⁻¹": 177}, "end": {"metals_about_the_emptied_site": "In4"}, "end_over_the_start_eV": {"r²SCAN": -2.01, "HSE06": -2.07, "DD-PBE0": -2.08, "HISS": -2.2, "HSE06, relaxed": -2.04}, "barrier_eV": {"r²SCAN": 0.22, "HSE06": 0.17, "DD-PBE0": 0.17, "HISS": 0.11, "HSE06, relaxed": 0.18}, "barrier's_range_across_methods": {"eV": 0.11, "percent_of_their_mean": 63}, "zero-point_change_eV": 0.0, "rates": {"100 °C": {"prefactor_THz": 7.7, "log10_of_the_rate_per_second": {"r²SCAN": 9.9, "HSE06": 10.5, "DD-PBE0": 10.6, "HISS": 11.3, "HSE06, relaxed": 10.5}, "range_in_decades": 1.5}, "250 °C": {"prefactor_THz": 8.2, "log10_of_the_rate_per_second": {"r²SCAN": 10.8, "HSE06": 11.2, "DD-PBE0": 11.3, "HISS": 11.8, "HSE06, relaxed": 11.2}, "range_in_decades": 1.0}, "400 °C": {"prefactor_THz": 8.5, "log10_of_the_rate_per_second": {"r²SCAN": 11.3, "HSE06": 11.6, "DD-PBE0": 11.6, "HSE06, relaxed": 11.6}, "range_in_decades": 0.4}}, "notes": ["No rate is given where the highest saddle counted, with its zero-point energy, is under 2kT, or where it would pass kT/h, as the theory then fails."]}, {"hop": "the vacancy moves", "saddles_on_the_way": 3, "film's_change": {"furthest_move": "O by 2.84 Å", "move_over_0.5_Å": "27 O, 2 Ga and 4 In", "bonds_broken": "13 In–O and 7 Ga–O", "bonds_made": "13 In–O and 6 Ga–O"}, "saddle": {"its_unstable_mode_moves_most": "O", "moving_O's_metals": "In at 1.98 Å (5 O), In at 2.00 Å (5 O), In at 2.29 Å (7 O)", "atoms_within_3.5_Å_of_the_moving_O_xyz": "O 0.00 0.00 0.00; In 0.18 1.80 -0.81; In 0.29 -0.83 1.80; In -2.15 -0.61 -0.48; O -1.21 -2.14 0.59; O -1.30 0.82 -2.14; O 1.50 -2.53 -0.43; O -1.13 -2.02 -2.04; O 1.69 2.49 0.72; O -0.82 2.23 1.99; In 2.48 -1.07 -1.61; O 1.88 0.51 2.53; Ga -0.61 -0.63 -3.17; Ga -0.22 -3.19 -0.81; O 1.16 -0.16 -3.10; Ga 0.94 2.21 2.47; O -1.00 -0.17 3.33", "imaginary_wavenumber_cm⁻¹": 82}, "end": {"metals_about_the_emptied_site": "In3"}, "end_over_the_start_eV": {"r²SCAN": -2.09, "HSE06": -2.09, "DD-PBE0": -2.11, "HISS": -2.32, "HSE06, relaxed": -2.07}, "barrier_eV": {"r²SCAN": 0.41, "HSE06": 0.39, "DD-PBE0": 0.38, "HISS": 0.27, "HSE06, relaxed": 0.41}, "barrier's_range_across_methods": {"eV": 0.15, "percent_of_their_mean": 39}, "zero-point_change_eV": -0.01, "other_saddles_that_slow_it": [{"over_r²SCAN's_highest_eV": {"r²SCAN": -0.02, "HSE06": 0.02, "DD-PBE0": 0.04, "HISS": 0.19}, "imaginary_wavenumber_cm⁻¹": 102, "zero-point_change_eV": -0.04, "prefactor_THz": {"100 °C": 49.0, "250 °C": 44.0, "400 °C": 42.0}}], "rates": {"100 °C": {"prefactor_THz": 12.0, "log10_of_the_rate_per_second": {"r²SCAN": 7.5, "HSE06": 7.7, "DD-PBE0": 7.7, "HISS": 7.5, "HSE06, relaxed": 7.3}, "range_in_decades": 0.4}, "250 °C": {"prefactor_THz": 13.0, "log10_of_the_rate_per_second": {"r²SCAN": 9.1, "HSE06": 9.2, "DD-PBE0": 9.3, "HISS": 9.2, "HSE06, relaxed": 9.0}, "range_in_decades": 0.3}, "400 °C": {"prefactor_THz": 13.0, "log10_of_the_rate_per_second": {"r²SCAN": 10.0, "HSE06": 10.1, "DD-PBE0": 10.1, "HISS": 10.1, "HSE06, relaxed": 9.9}, "range_in_decades": 0.3}}, "notes": ["Its rates count the other saddle given too, while the barrier and the prefactor beside them are those of r²SCAN's highest alone. A height over it is from single points at both saddles, as the search left them, with spin tested only at a narrow gap. Relaxed HSE06 takes HSE06's."]}, {"hop": "the vacancy moves", "saddles_on_the_way": 2, "film's_change": {"furthest_move": "O by 3.13 Å", "move_over_0.5_Å": "8 O and 1 In", "bonds_broken": "9 In–O and 4 Ga–O", "bonds_made": "5 In–O and 2 Ga–O"}, "saddle": {"its_unstable_mode_moves_most": "O", "moving_O's_metals": "In at 1.98 Å (5 O), In at 2.06 Å (6 O)", "atoms_within_3.5_Å_of_the_moving_O_xyz": "O 0.00 0.00 0.00; In -1.63 -0.45 1.03; In 0.46 -0.49 -1.95; O -0.11 0.39 2.70; O 2.04 0.97 -1.58; Ga 1.34 2.48 -0.83; O 2.07 -1.80 -1.11; O -0.62 -2.46 -1.53; In 0.76 -3.13 0.04; O -2.53 1.39 1.45; In -0.51 2.41 2.17; In 1.67 -0.95 2.71; O -0.48 3.08 -1.22; O 1.05 3.10 0.90; O 2.99 0.24 1.58; In 3.37 -0.21 -0.37; O -3.06 -1.49 -0.24; O -0.65 0.89 -3.31", "imaginary_wavenumber_cm⁻¹": 104}, "end": {"metals_about_the_emptied_site": "In3"}, "end_over_the_start_eV": {"r²SCAN": -0.4, "HSE06": -0.62, "DD-PBE0": -0.64, "HISS": -0.99, "HSE06, relaxed": -0.7}, "barrier_eV": {"r²SCAN": 0.5, "HSE06": 0.39, "DD-PBE0": 0.39, "HISS": 0.26, "HSE06, relaxed": 0.42}, "barrier's_range_across_methods": {"eV": 0.25, "percent_of_their_mean": 63}, "zero-point_change_eV": 0.01, "other_saddles_that_slow_it": [{"over_r²SCAN's_highest_eV": {"r²SCAN": -0.12, "HSE06": 0.01, "DD-PBE0": 0.03, "HISS": 0.2}, "imaginary_wavenumber_cm⁻¹": 102, "zero-point_change_eV": -0.04, "prefactor_THz": {"100 °C": 49.0, "250 °C": 44.0, "400 °C": 42.0}}], "rates": {"100 °C": {"prefactor_THz": 2.1, "log10_of_the_rate_per_second": {"r²SCAN": 5.5, "HSE06": 7.0, "DD-PBE0": 7.0, "HISS": 7.5, "HSE06, relaxed": 6.7}, "range_in_decades": 1.9}, "250 °C": {"prefactor_THz": 2.4, "log10_of_the_rate_per_second": {"r²SCAN": 7.5, "HSE06": 8.5, "DD-PBE0": 8.6, "HISS": 9.1, "HSE06, relaxed": 8.3}, "range_in_decades": 1.6}, "400 °C": {"prefactor_THz": 2.5, "log10_of_the_rate_per_second": {"r²SCAN": 8.6, "HSE06": 9.4, "DD-PBE0": 9.5, "HISS": 10.0, "HSE06, relaxed": 9.2}, "range_in_decades": 1.4}}, "notes": ["Its rates count the other saddle given too, while the barrier and the prefactor beside them are those of r²SCAN's highest alone. A height over it is from single points at both saddles, as the search left them, with spin tested only at a narrow gap. Relaxed HSE06 takes HSE06's."]}]}, {"charge": "0", "start": {"vacant_O_site_in_the_perfect_film": {"its_metals_(and_how_many_O_each_has)": "In at 2.11 Å (5 O), In at 2.13 Å (6 O), In at 2.26 Å (6 O), In at 2.26 Å (6 O)", "Bader_charge_e": -1.29, "electron's_potential_energy_over_the_mean_at_O_eV": -0.22}, "trapped_electrons": {"of_the_highest_filled_level": "In with 4 O has 20% (and gains 0.60 e), In with 5 O has 16% (and gains 0.47 e)", "closest_of_those_metals": "In–In at 3.13 Å, against 3.82 in the perfect film"}}, "search": "14 relaxations at neighbouring places, 12 NEBs and 14 saddles", "ionising": "It can give electrons to the conduction band. In r²SCAN the lowest such way found has its top 0.78 eV over the start. That is only an upper bound, and has no rate, since the band lies well over its true edge at this k-point. That way is lower than any hop that was found at this charge, so in r²SCAN it would probably ionise first.", "hops": [{"hop": "the vacancy moves", "saddles_on_the_way": 1, "film's_change": {"furthest_move": "O by 3.91 Å", "move_over_0.5_Å": "2 O", "bonds_broken": "3 In–O and 1 Ga–O", "bonds_made": "5 In–O"}, "saddle": {"its_unstable_mode_moves_most": "O", "moving_O's_metals": "In at 2.06 Å (5 O), In at 2.08 Å (6 O), In at 2.19 Å (5 O)", "atoms_within_3.5_Å_of_the_moving_O_xyz": "O 0.00 0.00 0.00; In 1.33 -1.56 0.19; In -1.28 1.34 0.95; In 0.62 1.02 -1.84; Ga -1.81 -0.91 -1.64; O 2.45 -0.21 -1.16; O -2.71 0.41 -0.43; O -0.30 2.92 -0.11; O 0.14 -2.82 1.38; O 0.16 2.03 2.56; O 2.76 -0.96 1.59; O -2.37 -2.30 -0.41; O -2.31 0.25 2.44; In 2.01 0.65 2.73", "imaginary_wavenumber_cm⁻¹": 55}, "end": {"trapped_electrons": {"of_the_highest_filled_level": "Ga with 3 O has 30% (and gains 0.89 e), In with 5 O has 10% (and gains 0.28 e)", "closest_of_those_metals": "Ga–In at 3.10 Å, against 3.67 in the perfect film"}, "metals_about_the_emptied_site": "In2Ga"}, "end_over_the_start_eV": {"r²SCAN": 0.18, "HSE06": 0.22, "DD-PBE0": 0.22, "HISS": 0.24, "HSE06, relaxed": 0.24}, "barrier_eV": {"r²SCAN": 1.39, "HSE06": 1.36, "DD-PBE0": 1.38, "HISS": 1.41, "HSE06, relaxed": 1.37}, "barrier's_range_across_methods": {"eV": 0.05, "percent_of_their_mean": 4}, "zero-point_change_eV": 0.01, "rates": {"100 °C": {"prefactor_THz": 8.8, "log10_of_the_rate_per_second": {"r²SCAN": -5.8, "HSE06": -5.5, "DD-PBE0": -5.7, "HISS": -6.1, "HSE06, relaxed": -5.5}, "range_in_decades": 0.7}, "250 °C": {"prefactor_THz": 9.9, "log10_of_the_rate_per_second": {"r²SCAN": -0.4, "HSE06": -0.1, "DD-PBE0": -0.3, "HISS": -0.6, "HSE06, relaxed": -0.2}, "range_in_decades": 0.5}, "400 °C": {"prefactor_THz": 10.0, "log10_of_the_rate_per_second": {"r²SCAN": 2.6, "HSE06": 2.8, "DD-PBE0": 2.7, "HISS": 2.4, "HSE06, relaxed": 2.8}, "range_in_decades": 0.4}}}]}], "note_on_the_runs": "A run of rough relaxations has up to four, with the time of all and the steps of the longest.", "run_times": ["rough r²SCAN relaxations of a search, in our DFT code, 8 runs (179 atoms): 74 to 453 s each on 8 vCPUs (AMD EPYC).", "rough r²SCAN bands, with their saddles and descents, in our DFT code, 74 runs (179 atoms): 99 to 4,095 s each on 8 vCPUs (AMD EPYC, Intel Xeon).", "rough r²SCAN relaxations of a search, in our DFT code, 8 runs (179 atoms): 279 to 1,213 s each on 4 vCPUs (AMD EPYC, Intel Xeon).", "r²SCAN saddle search and single point, in our DFT code, 5 runs (179 atoms): 237 to 614 s each on 8 vCPUs (AMD EPYC, Intel Xeon).", "single points in HSE06, DD-PBE0, HISS, with the search for lower states, in our DFT code, 8 runs (179 atoms): 42 to 111 s each on one H100.", "HSE06 saddle search and single point, in our DFT code, 4 runs (179 atoms): 37 to 49 s each on one H100.", "r²SCAN relaxation and single point, in our DFT code, 4 runs (179 atoms): 289 to 592 s each on 8 vCPUs (Intel Xeon).", "HSE06 relaxation and single point, in our DFT code, 4 runs (179 atoms): 24 to 37 s each on one H100.", "the whole cell's rough r²SCAN force constants, by finite differences, in our DFT code, 8 runs (179 atoms): 198 to 268 s each on one H100.", "single points in r²SCAN, HSE06, DD-PBE0, HISS, with the search for lower states, in our DFT code, 4 runs (179 atoms): 41 to 45 s each on one H100."]}